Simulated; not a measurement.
{"material": "R3m MoS₂(0001) on R-3m Sr₂NI(0001)", "family": "junctions of semiconductors and insulators", "design": {"substrate": "Sr2NI", "film": "MoS2 R3m", "fit": 1}, "method": "One abrupt interface between two stoichiometric slabs in vacuum, at 0 K, with the film strained to the substrate. Indices are on the axes of each space group's standard setting. Each crystal was relaxed beforehand in r²SCAN+rVV10 in VASP. The learned potential PET-MAD ranked its faces and endings, and with D3 chose the arrangement, and but for magnetic metals and some other magnets set the film's thinning and inner displacements and each slab's far face, which DFT holds as they are. r²SCAN+rVV10 in our DFT code (PAW, 480 eV, dipole correction) relaxed up to 6 Å on each side of the interface, and the same atoms of each slab alone, for up to three pairs of endings. The values are those of the pair with the highest work of separation less the cost of its two cuts, which is the potential's less what the bare slabs gain in DFT. Band edges are those of the unstrained bulk crystals in HSE06, plus any spin–orbit shift from r²SCAN in VASP, lined up by the atoms' potentials in each slab's middle, and followed to the interface along any field there.", "check_against_measurements": {"summary": "The valence offsets were compared with published measurements on 103 pairs, whatever face was measured, and the conduction offsets on 40, many of them derived from measured gaps. They were 0.91 and 0.93 eV off (root mean square). Half of the valence offsets were within 0.38 eV, but 19 missed by over 1 eV, and the worst by 3.9 eV. Sorted afterwards, those with a face that is said to be made neutral by a partly filled plane, or with a warning of a field, did no better than predicting no change, and those with a gap of over 6 eV were about 1.2 eV off. The work and the dipole are unchecked. About a fifth of the library was added after this comparison: most of its magnets, ordered alloys and semimetals, every crystal of over 24 atoms, and those with Pr, Nd or a noble gas.", "properties": {"valence offset": {"bar": "missed, with a mean error in a change of 0.92 eV, against a bar of 0.35 and 1.76 for predicting no change", "least_change_taken_as_resolved": "0.95 eV"}, "conduction offset": {"bar": "missed, with a mean error in a change of 0.70 eV, against a bar of 0.35 and 1.42 for predicting no change", "least_change_taken_as_resolved": "0.95 eV"}}}, "known_limit": "Our DFT code often warns that a k-mesh, which is shifted off Γ, lacks the crystal's symmetry. For 107 bulk crystals with that warning, the HSE06 gaps were within 0.1 eV of VASP's. Its effect on the slabs is untested.", "warnings": ["Nothing tests how far the two crystals would react in time, or whether this interface could be grown. Other faces, endings or oxygen contents can give very different values."], "caution": "Some of these results are doubtful; see the notes after them.", "substrate": {"formula": "Sr2NI", "space_group": "R-3m", "lattice_lengths_A": [4.003, 4.003, 23.135], "face": "(0001)", "cells_in_the_ending": 2, "outer_planes_before_relaxing": "I, Sr₂ at 2.5 Å", "on_the_relaxed_bare_face": "each element's outermost atom lies at a depth of 0.0 Å for I, 2.4 Å for Sr and 3.7 Å for N", "hse06_gap_eV": 2.8, "r2scan_rvv10_gap_without_spin_orbit_coupling_eV": 2.2, "spin_orbit_coupling_included": true, "bare_ionisation_energy_eV": 5.94, "bare_electron_affinity_eV": 3.14}, "film": {"formula": "MoS2", "space_group": "R3m", "lattice_lengths_A": [3.178, 3.178, 18.608], "face": "(0001)", "cells_in_the_ending": 1, "outer_planes_before_relaxing": "S, Mo at 1.6 Å", "on_the_relaxed_bare_face": "each element's outermost atom lies at a depth of 0.0 Å for S and 1.6 Å for Mo", "note": "The lattice lengths are the unstrained crystal's, and the bare levels the strained film's.", "hse06_gap_eV": 1.41, "r2scan_rvv10_gap_without_spin_orbit_coupling_eV": 1.02, "spin_orbit_coupling_included": true, "bare_ionisation_energy_eV": 5.51, "bare_electron_affinity_eV": 4.1}, "fit": "7 cells of MoS₂(0001) on 4 of Sr₂NI(0001), with [5-4-10] along [1-210], in 55.5 Å² and 132 atoms; the film is strained by −4.8% and −4.8% in the plane and +2.7% along its normal", "values": {"valence_offset_eV": 0.6, "conduction_offset_eV": -0.79, "work_of_separation_J_per_m2": 0.18, "shortest_distance_across_A": 3.74, "interface_dipole_eV": 0.17, "alignment": "straddling (type I), with the lower conduction edge in MoS₂ and the higher valence edge in MoS₂"}, "standard_errors": {}, "definitions": {"valence_offset_eV": "The film's valence edge less the substrate's.", "conduction_offset_eV": "The film's conduction edge less the substrate's.", "work_of_separation_J_per_m2": "The energy to part the interface into two relaxed slabs, with the film still strained.", "shortest_distance_across_A": "The shortest distance between an atom of the substrate and one of the film.", "interface_dipole_eV": "How far joining raises the film's levels against the substrate's, from where a common vacuum level puts them."}, "search": ["the learned potential PET-MAD, with D3's dispersion, relaxed 32 placings, and has a work of separation of 0.18 J/m² for this one", "Sr₂NI(0001) is made neutral by a partly filled outer plane, and ends, before relaxing and in 2 cells of its face, in I, Sr₂ at 2.5 Å", "MoS₂ ends, before relaxing and in one cell of its face, in S, Mo at 1.6 Å"], "other_endings": [], "bonding": "shortest distance across 3.74 Å (S–I, the film's atom first); contacts within 1.17 times their covalent radii and 0.7 Å of both atoms' shortest: none", "structure": {"cell_A": [[-8.005, 0.0, 0.0], [4.003, -6.933, 0.0], [0.0, 0.0, 61.44]], "symbols": "I Sr Sr N N Sr Sr I I Sr Sr N N Sr Sr I I Sr Sr N N Sr Sr I I Sr Sr N N Sr Sr I I Sr Sr N N Sr Sr I I Sr Sr N N Sr Sr I S Mo S S Mo S S Mo S S Mo S S Mo S S Mo S S Mo S S Mo S S Mo S S Mo S S Mo S S Mo S S Mo S S Mo S S Mo S S Mo S S Mo S S Mo S S Mo S S Mo S S Mo S S Mo S S Mo S S Mo S S Mo S S Mo S S Mo S S Mo S", "substrate_atoms": 48, "positions_from_the_learned_potential_A": [[-0.03, -2.33, 6.54], [-1.96, -3.44, 8.97], [-0.06, -0.03, 8.9], [-2.02, -1.16, 10.28], [-3.99, -4.61, 10.24], [-4.02, -2.32, 11.55], [0.01, -2.3, 11.58], [-6.0, -3.47, 14.09], [-2.0, -3.47, 14.09], [-2.0, -1.16, 16.63], [-4.0, -4.62, 16.63], [0.0, -2.31, 17.95], [-4.0, -2.31, 17.95], [-2.0, -3.47, 19.26], [-6.0, -3.47, 19.26], [-4.0, -4.62, 21.8], [-2.0, -1.16, 21.8], [-0.01, -2.32, 24.32], [-3.99, -2.3, 24.34], [-5.99, -3.45, 25.62], [-2.02, -3.48, 25.65], [0.06, -4.58, 26.99], [-4.04, -4.65, 26.93], [0.03, -2.29, 29.32], [1.97, -5.79, 6.54], [0.04, -6.91, 8.97], [1.94, -3.5, 8.9], [-0.02, -4.63, 10.28], [-5.99, -1.14, 10.24], [-2.01, -5.79, 11.55], [2.01, -5.77, 11.58], [-8.01, -0.0, 14.09], [-4.0, -0.0, 14.09], [-0.0, -4.62, 16.63], [-6.0, -1.16, 16.63], [2.0, -5.78, 17.95], [-2.0, -5.78, 17.95], [0.0, -6.93, 19.26], [-4.0, -6.93, 19.26], [-6.0, -1.16, 21.8], [-0.0, -4.62, 21.8], [1.99, -5.78, 24.32], [-1.99, -5.77, 24.34], [-3.99, -6.92, 25.62], [-4.03, -0.01, 25.65], [-1.94, -1.12, 26.99], [-6.04, -1.18, 26.93], [2.02, -5.76, 29.33], [-4.08, -2.33, 54.9], [-2.93, -1.01, 53.3], [-4.08, -2.33, 51.7], [-5.78, -2.0, 48.64], [-4.64, -0.68, 47.04], [-5.79, -2.0, 45.44], [-4.64, -0.68, 42.28], [-4.07, -2.33, 40.67], [-4.64, -0.68, 39.07], [-4.08, -2.34, 36.03], [-2.93, -1.02, 34.42], [-4.08, -2.34, 32.82], [-1.79, -4.31, 54.9], [-0.65, -2.99, 53.3], [-1.79, -4.31, 51.7], [-3.5, -3.98, 48.64], [-2.35, -2.66, 47.04], [-3.5, -3.98, 45.44], [-2.35, -2.66, 42.28], [-1.78, -4.31, 40.67], [-2.35, -2.66, 39.07], [-1.79, -4.32, 36.03], [-0.65, -3.0, 34.42], [-1.79, -4.32, 32.82], [-1.22, -1.34, 54.9], [-0.07, -0.02, 53.3], [-1.22, -1.34, 51.7], [-2.92, -1.01, 48.64], [2.22, -6.63, 47.04], [-2.93, -1.01, 45.44], [2.22, -6.62, 42.28], [-1.21, -1.34, 40.67], [2.22, -6.63, 39.07], [-1.22, -1.35, 36.03], [-0.07, -0.03, 34.43], [-1.22, -1.34, 32.82], [0.5, -6.29, 54.9], [1.64, -4.97, 53.3], [0.5, -6.29, 51.7], [-1.21, -5.96, 48.64], [-0.07, -4.64, 47.04], [-1.21, -5.97, 45.44], [-0.07, -4.64, 42.28], [0.51, -6.3, 40.67], [-0.07, -4.64, 39.07], [0.5, -6.3, 36.03], [1.64, -4.98, 34.43], [0.5, -6.3, 32.82], [1.07, -3.32, 54.9], [-5.79, -2.0, 53.3], [1.07, -3.32, 51.7], [-0.64, -2.99, 48.64], [0.51, -1.67, 47.04], [-0.64, -2.99, 45.44], [0.51, -1.67, 42.28], [1.08, -3.32, 40.67], [0.5, -1.67, 39.07], [1.07, -3.33, 36.03], [-5.79, -2.01, 34.42], [1.07, -3.33, 32.82], [-6.36, -0.35, 54.9], [-1.22, -5.96, 53.3], [-6.36, -0.35, 51.7], [-0.07, -0.02, 48.64], [-2.93, -5.64, 47.04], [-0.07, -0.02, 45.44], [-2.92, -5.63, 42.28], [-6.36, -0.35, 40.67], [-2.93, -5.64, 39.07], [-6.36, -0.36, 36.03], [-1.22, -5.97, 34.42], [-6.36, -0.36, 32.82], [-4.65, -5.3, 54.9], [-3.51, -3.98, 53.3], [-4.65, -5.3, 51.7], [1.65, -4.97, 48.64], [-5.21, -3.65, 47.04], [1.65, -4.97, 45.44], [-5.21, -3.65, 42.28], [-4.64, -5.3, 40.67], [-5.21, -3.65, 39.07], [-4.65, -5.31, 36.03], [-3.5, -3.99, 34.43], [-4.64, -5.31, 32.83]], "relaxed_positions_A": [[-0.03, -2.33, 6.54], [-1.96, -3.44, 8.97], [-0.06, -0.03, 8.9], [-2.02, -1.16, 10.28], [-3.99, -4.61, 10.24], [-4.02, -2.32, 11.55], [0.01, -2.3, 11.58], [-6.0, -3.47, 14.09], [-2.0, -3.47, 14.09], [-2.0, -1.16, 16.63], [-4.0, -4.62, 16.63], [0.0, -2.31, 17.95], [-4.0, -2.31, 17.95], [-2.0, -3.47, 19.26], [-6.0, -3.47, 19.26], [-4.0, -4.62, 21.8], [-2.0, -1.16, 21.8], [-0.01, -2.32, 24.32], [-3.99, -2.3, 24.35], [-5.99, -3.46, 25.62], [-2.02, -3.47, 25.66], [0.05, -4.59, 26.99], [-4.04, -4.65, 26.93], [0.03, -2.28, 29.35], [1.97, -5.79, 6.54], [0.04, -6.91, 8.97], [1.94, -3.5, 8.9], [-0.02, -4.63, 10.28], [-5.99, -1.14, 10.24], [-2.01, -5.79, 11.55], [2.01, -5.77, 11.58], [-8.01, 0.0, 14.09], [-4.0, 0.0, 14.09], [0.0, -4.62, 16.63], [-6.0, -1.16, 16.63], [2.0, -5.78, 17.95], [-2.0, -5.78, 17.95], [0.0, -6.93, 19.26], [-4.0, -6.93, 19.26], [-6.0, -1.16, 21.8], [0.0, -4.62, 21.8], [1.99, -5.78, 24.32], [-1.99, -5.77, 24.35], [-3.99, -6.92, 25.62], [-4.02, -0.01, 25.66], [-1.95, -1.12, 26.99], [-6.04, -1.18, 26.93], [2.02, -5.76, 29.35], [-4.08, -2.33, 55.05], [-2.94, -1.01, 53.45], [-4.08, -2.33, 51.85], [-5.79, -2.0, 48.8], [-4.65, -0.68, 47.19], [-5.79, -2.0, 45.59], [-4.65, -0.68, 42.43], [-4.08, -2.33, 40.82], [-4.65, -0.68, 39.22], [-4.08, -2.34, 36.02], [-2.93, -1.02, 34.42], [-4.07, -2.34, 32.8], [-1.8, -4.31, 55.05], [-0.65, -2.99, 53.45], [-1.8, -4.31, 51.85], [-3.5, -3.98, 48.8], [-2.36, -2.66, 47.19], [-3.5, -3.98, 45.59], [-2.36, -2.66, 42.43], [-1.79, -4.31, 40.82], [-2.36, -2.66, 39.22], [-1.79, -4.32, 36.02], [-0.64, -3.0, 34.41], [-1.79, -4.32, 32.81], [-1.22, -1.34, 55.05], [-0.08, -0.02, 53.45], [-1.22, -1.34, 51.85], [-2.93, -1.01, 48.8], [2.21, -6.62, 47.19], [-2.93, -1.01, 45.59], [2.22, -6.62, 42.43], [-1.22, -1.34, 40.82], [2.21, -6.62, 39.22], [-1.22, -1.35, 36.02], [-0.07, -0.03, 34.42], [-1.22, -1.35, 32.81], [0.49, -6.29, 55.05], [1.63, -4.97, 53.45], [0.49, -6.29, 51.85], [-1.22, -5.96, 48.8], [-0.07, -4.64, 47.19], [-1.22, -5.96, 45.59], [-0.07, -4.64, 42.43], [0.5, -6.29, 40.82], [-0.07, -4.64, 39.22], [0.5, -6.3, 36.03], [1.64, -4.98, 34.42], [0.5, -6.3, 32.81], [1.06, -3.32, 55.05], [-5.8, -2.0, 53.45], [1.06, -3.32, 51.85], [-0.64, -2.99, 48.8], [0.5, -1.67, 47.19], [-0.65, -2.99, 45.59], [0.5, -1.67, 42.43], [1.07, -3.32, 40.82], [0.5, -1.67, 39.22], [1.07, -3.33, 36.02], [-5.79, -2.01, 34.41], [1.07, -3.34, 32.81], [-6.37, -0.35, 55.05], [-1.22, -5.96, 53.45], [-6.37, -0.35, 51.85], [-0.07, -0.02, 48.8], [-2.93, -5.63, 47.19], [-0.07, -0.02, 45.59], [-2.93, -5.63, 42.43], [-6.36, -0.35, 40.82], [-2.93, -5.63, 39.22], [-6.36, -0.36, 36.02], [-1.22, -5.97, 34.42], [-6.36, -0.36, 32.81], [-4.65, -5.3, 55.05], [-3.51, -3.98, 53.45], [-4.66, -5.3, 51.85], [1.64, -4.97, 48.8], [-5.22, -3.65, 47.19], [1.64, -4.97, 45.59], [-5.22, -3.65, 42.43], [-4.65, -5.3, 40.82], [-5.22, -3.65, 39.22], [-4.65, -5.31, 36.02], [-3.5, -3.99, 34.42], [-4.64, -5.31, 32.82]], "largest_force_eV_per_A": 0.026}, "notes_on_the_results": {"warnings": ["Sr₂NI's bare levels, and so the dipole, are those of its partly filled plane, and may be far from a real surface's. So may the line-up, where the crystals hardly bond.", "In the slab of MoS₂, the elements' potentials have shifted from the bulk's by amounts that differ by 0.31 eV, and their mean places its edges."]}, "run_times": ["structure search with the learned potential PET-MAD and D3 (132 atoms): 182 s on 16 vCPUs (AMD EPYC).", "r²SCAN+rVV10 potentials and edges of a bulk crystal in our DFT code, 2 runs (3 to 4 atoms): 5 to 9 s each on 16 vCPUs (AMD EPYC).", "HSE06 band edges of a bulk crystal in our DFT code, 2 runs (3 to 4 atoms): 7 to 17 s each on 16 vCPUs (AMD EPYC).", "r²SCAN+rVV10 relaxation of a slab in our DFT code, 3 runs (48 to 132 atoms): 60 to 234 s each on 16 vCPUs (Intel Xeon).", "r²SCAN+rVV10 single point of a slab in our DFT code, 3 runs (48 to 132 atoms): 80 to 497 s each on 16 vCPUs (Intel Xeon)."]}